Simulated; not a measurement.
{"material": "I4/mmm Bi₂O₂Se(112) on P2₁/c Ba₃P₁₄(011)", "family": "junctions of semiconductors and insulators", "design": {"substrate": "Ba3P14", "film": "Bi2O2Se", "fit": 1}, "method": "One abrupt interface between two stoichiometric slabs in vacuum, at 0 K, with the film strained to the substrate. Indices are on the axes of each space group's standard setting. Each crystal was relaxed beforehand in r²SCAN+rVV10 in VASP. The learned potential PET-MAD ranked its faces and endings, and with D3 chose the arrangement, and but for magnetic metals and some other magnets set the film's thinning and inner displacements and each slab's far face, which DFT holds as they are. r²SCAN+rVV10 in our DFT code (PAW, 480 eV, dipole correction) relaxed up to 6 Å on each side of the interface, and the same atoms of each slab alone, for up to three pairs of endings. The values are those of the pair with the highest work of separation less the cost of its two cuts, which is the potential's less what the bare slabs gain in DFT. Band edges are those of the unstrained bulk crystals in HSE06, plus any spin–orbit shift, lined up by the atoms' potentials in each slab's middle, and followed to the interface along any field there. The spin–orbit shifts of Bi₂O₂Se are HSE06's own, on that build. They're how far the whole zone's edges move, against the mean potential, when the coupling is turned on. The spin–orbit shifts of Ba₃P₁₄ are from r²SCAN in VASP.", "check_against_measurements": {"summary": "The valence offsets were compared with published measurements on 103 pairs, whatever face was measured, and the conduction offsets on 40, many of them derived from measured gaps. They were 0.91 and 0.93 eV off (root mean square). Half of the valence offsets were within 0.38 eV, but 19 missed by over 1 eV, and the worst by 3.9 eV. Sorted afterwards, those with a face that is said to be made neutral by a partly filled plane, or with a warning of a field, did no better than predicting no change, and those with a gap of over 6 eV were about 1.2 eV off. The work and the dipole are unchecked. About a fifth of the library was added after this comparison: most of its magnets, ordered alloys and semimetals, every crystal of over 24 atoms, and those with Pr, Nd or a noble gas.", "properties": {"valence offset": {"bar": "missed, with a mean error in a change of 0.92 eV, against a bar of 0.35 and 1.76 for predicting no change", "least_change_taken_as_resolved": "0.95 eV"}, "conduction offset": {"bar": "missed, with a mean error in a change of 0.70 eV, against a bar of 0.35 and 1.42 for predicting no change", "least_change_taken_as_resolved": "0.95 eV"}}}, "known_limit": "Our DFT code often warns that a k-mesh, which is shifted off Γ, lacks the crystal's symmetry. For 107 bulk crystals with that warning, the HSE06 gaps were within 0.1 eV of VASP's. Its effect on the slabs is untested.", "warnings": ["Only those faces of Ba₃P₁₄ that have small cells were tried, so it may have one of lower energy.", "Nothing tests how far the two crystals would react in time, or whether this interface could be grown. Other faces, endings or oxygen contents can give very different values."], "caution": "Some of these results are doubtful; see the notes after them.", "substrate": {"formula": "Ba3P14", "space_group": "P2_1/c", "lattice_lengths_A": [6.536, 12.994, 11.892], "face": "(011)", "cells_in_the_ending": 1, "outer_planes_before_relaxing": "P, BaP at 1.2 Å, P at 1.5 Å, P at 2.0 Å (the cut goes through a plane of P₂, and leaves it partly filled, with P)", "on_the_relaxed_bare_face": "each element's outermost atom lies at a depth of 0.0 Å for P and 1.5 Å for Ba", "hse06_gap_eV": 2.39, "r2scan_rvv10_gap_without_spin_orbit_coupling_eV": 1.98, "spin_orbit_coupling_included": true, "bare_ionisation_energy_eV": 5.37, "bare_electron_affinity_eV": 2.99}, "film": {"formula": "Bi2O2Se", "space_group": "I4/mmm", "lattice_lengths_A": [3.884, 3.884, 12.224], "face": "(112)", "cells_in_the_ending": 1, "outer_planes_before_relaxing": "Bi, O₂Se at 0.7 Å, Bi at 1.5 Å, Bi at 2.5 Å", "on_the_relaxed_bare_face": "each element's outermost atom lies at a depth of 0.0 Å for Bi, 0.4 Å for O and 0.4 Å for Se", "note": "The lattice lengths are the unstrained crystal's, and the bare levels the strained film's.", "hse06_gap_eV": 0.86, "r2scan_rvv10_gap_without_spin_orbit_coupling_eV": 0.85, "spin_orbit_coupling_included": true, "bare_ionisation_energy_eV": 5.28, "bare_electron_affinity_eV": 4.42}, "fit": "3 cells of Bi₂O₂Se(112) on 1 of Ba₃P₁₄(011), with [11-1] along [100], in 107.1 Å² and 237 atoms; the film is strained by −0.5% and −2.5% in the plane and +1.6% along its normal", "values": {"valence_offset_eV": 0.09, "conduction_offset_eV": -1.45, "work_of_separation_J_per_m2": 0.46, "shortest_distance_across_A": 2.65, "interface_dipole_eV": -0.01, "alignment": "between types I and II, as the two valence edges are nearly level"}, "standard_errors": {}, "definitions": {"valence_offset_eV": "The film's valence edge less the substrate's.", "conduction_offset_eV": "The film's conduction edge less the substrate's.", "work_of_separation_J_per_m2": "The energy to part the interface into two relaxed slabs, with the film still strained.", "shortest_distance_across_A": "The shortest distance between an atom of the substrate and one of the film.", "interface_dipole_eV": "How far joining raises the film's levels against the substrate's, from where a common vacuum level puts them."}, "search": ["the learned potential PET-MAD, with D3's dispersion, relaxed 32 placings, and has a work of separation of 0.44 J/m² for this one", "Ba₃P₁₄ ends, before relaxing and in one cell of its face, in P, BaP at 1.2 Å, P at 1.5 Å, P at 2.0 Å (the cut goes through a plane of P₂, and leaves it partly filled, with P)", "Bi₂O₂Se ends, before relaxing and in one cell of its face, in Bi, O₂Se at 0.7 Å, Bi at 1.5 Å, Bi at 2.5 Å"], "other_endings": [], "bonding": "shortest distance across 2.65 Å (O–Ba, the film's atom first); contacts within 1.17 times their covalent radii and 0.7 Å of both atoms' shortest: O–Ba 1.9 per nm² at 2.65–2.67 Å, Bi–P 0.9 per nm² at 2.82 Å", "structure": {"cell_A": [[6.536, 0.0, 0.0], [-0.079, 16.387, 0.0], [0.0, 0.0, 61.44]], "symbols": "P P Ba P P P P P P P Ba P P P P P Ba Ba P P P P P Ba P P P P P P P P Ba P P Ba P P P P P P P Ba P P P P P P Ba Ba P P P P P Ba P P P P P P P P Ba P P Ba P P P P P P P P Ba P P P P P Ba Ba P P P P P Ba P P P P P P P Ba P P Bi O O Se Bi Bi O O Se Bi Bi O O Se Bi Bi O O Se Bi Bi O O Se Bi Bi O O Se Bi Bi O O Se Bi Bi O O Se Bi Bi O O Se Bi Bi O O Se Bi Bi O O Se Bi Bi O O Se Bi Bi O O Se Bi Bi O O Se Bi Bi O O Se Bi Bi O O Se Bi Bi O O Se Bi Bi O O Se Bi Bi O O Se Bi Bi O O Se Bi Bi O O Se Bi Bi O O Se Bi Bi O O Se Bi Bi O O Se Bi Bi O O Se Bi Bi O O Se Bi Bi O O Se Bi", "substrate_atoms": 102, "positions_from_the_learned_potential_A": [[4.07, 11.39, 6.79], [2.62, 12.72, 7.6], [1.8, 9.46, 8.26], [5.43, 11.33, 8.5], [5.77, 13.47, 8.89], [3.74, 14.06, 8.99], [0.5, 6.12, 9.33], [2.55, 6.59, 9.83], [4.07, 10.75, 10.14], [2.62, 12.31, 9.89], [1.18, 15.76, 10.27], [5.82, 7.81, 10.23], [5.3, 1.7, 10.71], [0.72, 9.05, 11.27], [6.01, 5.81, 11.29], [2.2, 7.53, 11.79], [3.24, 4.07, 11.81], [6.4, 12.14, 11.86], [4.1, 0.33, 11.93], [0.24, 2.2, 12.19], [5.55, 15.29, 12.57], [0.91, 6.11, 12.87], [0.51, 0.3, 13.44], [5.05, 8.33, 13.6], [3.47, 12.19, 13.6], [2.03, 13.77, 13.66], [3.75, 1.39, 13.82], [5.77, 1.99, 14.23], [2.46, 10.35, 14.36], [3.96, 5.45, 14.71], [0.44, 10.9, 14.83], [0.8, 13.01, 15.31], [4.48, 15.01, 15.56], [2.56, 6.71, 15.77], [3.74, 11.55, 15.78], [1.82, 3.24, 15.99], [5.5, 5.24, 16.25], [5.86, 7.36, 16.73], [2.34, 12.8, 16.85], [3.84, 7.9, 17.19], [0.53, 16.27, 17.33], [2.63, 0.47, 17.73], [4.27, 4.48, 17.9], [1.25, 9.93, 17.95], [2.83, 6.07, 17.95], [5.87, 1.56, 18.12], [5.33, 12.09, 18.66], [0.73, 2.91, 19.05], [6.06, 16.01, 19.3], [2.27, 1.48, 19.65], [3.15, 14.28, 19.74], [6.46, 6.08, 19.74], [4.11, 10.69, 19.82], [0.24, 12.55, 20.18], [5.65, 9.26, 20.42], [1.05, 0.08, 20.82], [0.51, 10.61, 21.36], [5.13, 2.24, 21.52], [3.55, 6.1, 21.52], [2.1, 7.69, 21.58], [3.75, 11.7, 21.74], [5.77, 12.29, 22.15], [2.54, 4.27, 22.28], [3.96, 15.75, 22.63], [0.52, 4.81, 22.75], [0.88, 6.93, 23.23], [4.56, 8.93, 23.48], [2.64, 0.62, 23.69], [3.82, 5.46, 23.7], [1.82, 13.54, 23.91], [5.5, 15.54, 24.16], [5.94, 1.27, 24.64], [2.42, 6.72, 24.76], [3.92, 1.82, 25.11], [0.61, 10.18, 25.24], [2.63, 10.78, 25.65], [4.27, 14.78, 25.82], [2.83, 16.37, 25.87], [1.33, 3.84, 25.87], [5.87, 11.89, 25.98], [5.48, 6.08, 26.7], [0.72, 13.31, 26.88], [6.12, 9.99, 27.26], [2.24, 11.87, 27.53], [3.18, 8.15, 27.68], [6.08, 0.25, 27.77], [4.25, 4.72, 27.94], [0.44, 6.52, 28.17], [5.81, 3.31, 28.5], [1.05, 10.5, 28.76], [0.75, 4.62, 29.34], [5.08, 12.76, 29.14], [2.71, 15.29, 28.87], [2.62, 1.06, 28.62], [3.98, 5.81, 29.85], [6.04, 6.34, 30.2], [1.2, 14.63, 30.43], [0.27, 0.1, 30.92], [1.97, 1.5, 30.64], [5.1, 3.27, 31.87], [3.33, 14.93, 31.02], [3.48, 0.52, 31.82], [1.6, 5.99, 54.65], [3.29, 4.7, 54.28], [3.28, 7.32, 54.28], [0.19, 3.28, 54.28], [4.91, 6.02, 53.6], [2.74, 3.27, 52.7], [4.49, 7.35, 51.83], [4.51, 4.68, 51.83], [1.22, 6.01, 51.89], [6.15, 3.28, 51.09], [3.86, 6.01, 50.08], [5.57, 4.64, 49.29], [5.56, 7.38, 49.29], [2.31, 3.28, 49.3], [0.73, 6.0, 48.5], [4.97, 3.28, 47.54], [0.12, 7.37, 46.75], [0.14, 4.65, 46.75], [3.4, 6.01, 46.75], [1.84, 3.27, 45.96], [6.06, 6.01, 44.99], [1.23, 4.64, 44.21], [1.22, 7.38, 44.2], [4.51, 3.28, 44.21], [2.93, 6.0, 43.41], [0.63, 3.28, 42.45], [2.32, 7.37, 41.66], [2.34, 4.65, 41.66], [5.6, 6.01, 41.66], [4.04, 3.27, 40.87], [1.72, 6.01, 39.9], [3.43, 4.64, 39.12], [3.42, 7.38, 39.11], [0.17, 3.28, 39.12], [5.1, 6.0, 38.35], [2.87, 3.23, 37.32], [4.47, 7.35, 36.6], [4.55, 4.66, 36.54], [1.23, 5.99, 36.46], [6.28, 3.25, 35.67], [4.05, 6.01, 34.83], [5.69, 4.69, 33.99], [5.68, 7.34, 34.14], [2.26, 8.73, 34.11], [0.86, 6.14, 33.68], [1.62, 0.53, 54.65], [3.24, 15.62, 54.28], [3.3, 1.86, 54.28], [0.13, 14.2, 54.28], [4.94, 0.55, 53.6], [2.69, 14.2, 52.7], [4.52, 1.89, 51.83], [4.45, 15.6, 51.83], [1.24, 0.55, 51.89], [6.1, 14.21, 51.09], [3.89, 0.54, 50.08], [5.52, 15.56, 49.29], [5.59, 1.92, 49.29], [2.26, 14.21, 49.3], [0.76, 0.54, 48.5], [4.92, 14.2, 47.54], [0.15, 1.91, 46.75], [0.09, 15.58, 46.75], [3.43, 0.55, 46.75], [1.79, 14.2, 45.96], [6.08, 0.54, 44.99], [1.18, 15.56, 44.21], [1.25, 1.92, 44.2], [4.46, 14.21, 44.21], [2.95, 0.54, 43.41], [0.58, 14.2, 42.45], [2.34, 1.91, 41.66], [2.28, 15.58, 41.66], [5.62, 0.55, 41.66], [3.98, 14.2, 40.87], [1.74, 0.54, 39.9], [3.38, 15.56, 39.12], [3.45, 1.92, 39.11], [0.12, 14.21, 39.12], [5.16, 0.55, 38.36], [2.76, 14.25, 37.33], [4.58, 1.92, 36.6], [4.44, 15.57, 36.65], [1.28, 0.58, 36.67], [6.15, 14.2, 35.77], [4.05, 0.54, 34.83], [5.58, 15.59, 34.18], [5.68, 1.87, 34.04], [2.34, 3.3, 33.95], [0.9, 0.38, 33.67], [1.57, 11.46, 54.65], [3.27, 10.16, 54.28], [3.25, 12.78, 54.28], [0.16, 8.74, 54.28], [4.89, 11.48, 53.6], [2.72, 8.74, 52.7], [4.46, 12.81, 51.83], [4.48, 10.14, 51.83], [1.19, 11.47, 51.89], [6.13, 8.75, 51.09], [3.84, 11.47, 50.08], [5.54, 10.1, 49.29], [5.54, 12.84, 49.29], [2.29, 8.74, 49.3], [0.7, 11.47, 48.5], [4.95, 8.74, 47.54], [0.09, 12.83, 46.75], [0.11, 10.11, 46.75], [3.37, 11.47, 46.75], [1.81, 8.74, 45.96], [6.03, 11.47, 44.99], [1.2, 10.1, 44.21], [1.2, 12.84, 44.2], [4.48, 8.74, 44.21], [2.9, 11.47, 43.41], [0.61, 8.74, 42.45], [2.29, 12.83, 41.66], [2.31, 10.11, 41.66], [5.57, 11.47, 41.66], [4.01, 8.74, 40.87], [1.69, 11.47, 39.9], [3.4, 10.1, 39.12], [3.4, 12.84, 39.11], [0.14, 8.74, 39.12], [5.05, 11.49, 38.34], [2.81, 8.73, 37.31], [4.42, 12.8, 36.57], [4.45, 10.12, 36.58], [1.2, 11.45, 36.51], [6.22, 8.75, 35.75], [4.04, 11.46, 34.81], [5.67, 10.15, 34.14], [5.65, 12.79, 34.13], [2.22, 14.2, 34.15], [0.81, 11.48, 33.76]], "relaxed_positions_A": [[4.07, 11.39, 6.79], [2.62, 12.72, 7.6], [1.8, 9.46, 8.26], [5.43, 11.33, 8.5], [5.77, 13.47, 8.89], [3.74, 14.06, 8.99], [0.5, 6.12, 9.33], [2.55, 6.59, 9.83], [4.07, 10.75, 10.14], [2.62, 12.31, 9.89], [1.18, 15.76, 10.27], [5.82, 7.81, 10.23], [5.3, 1.7, 10.71], [0.72, 9.05, 11.27], [6.01, 5.81, 11.29], [2.2, 7.53, 11.79], [3.24, 4.07, 11.81], [6.4, 12.14, 11.86], [4.1, 0.33, 11.93], [0.24, 2.2, 12.19], [5.55, 15.29, 12.57], [0.91, 6.11, 12.87], [0.51, 0.3, 13.44], [5.05, 8.33, 13.6], [3.47, 12.19, 13.6], [2.03, 13.77, 13.66], [3.75, 1.39, 13.82], [5.77, 1.99, 14.23], [2.46, 10.35, 14.36], [3.96, 5.45, 14.71], [0.44, 10.9, 14.83], [0.8, 13.01, 15.31], [4.48, 15.01, 15.56], [2.56, 6.71, 15.77], [3.74, 11.55, 15.78], [1.82, 3.24, 15.99], [5.5, 5.24, 16.25], [5.86, 7.36, 16.73], [2.34, 12.8, 16.85], [3.84, 7.9, 17.19], [0.53, 16.27, 17.33], [2.63, 0.47, 17.73], [4.27, 4.48, 17.9], [1.25, 9.93, 17.95], [2.83, 6.07, 17.95], [5.87, 1.56, 18.12], [5.33, 12.09, 18.66], [0.73, 2.91, 19.05], [6.06, 16.01, 19.3], [2.27, 1.48, 19.65], [3.15, 14.28, 19.74], [6.46, 6.08, 19.74], [4.11, 10.69, 19.82], [0.24, 12.55, 20.18], [5.65, 9.26, 20.42], [1.05, 0.08, 20.82], [0.51, 10.61, 21.36], [5.13, 2.24, 21.52], [3.55, 6.1, 21.52], [2.1, 7.69, 21.58], [3.75, 11.7, 21.74], [5.77, 12.29, 22.15], [2.54, 4.27, 22.28], [3.96, 15.75, 22.63], [0.52, 4.81, 22.75], [0.88, 6.93, 23.23], [4.56, 8.93, 23.48], [2.64, 0.62, 23.69], [3.82, 5.46, 23.7], [1.82, 13.54, 23.91], [5.5, 15.54, 24.16], [5.94, 1.27, 24.64], [2.42, 6.72, 24.76], [3.92, 1.82, 25.11], [0.61, 10.18, 25.24], [2.63, 10.78, 25.65], [4.27, 14.78, 25.82], [2.83, 16.37, 25.87], [1.33, 3.84, 25.87], [5.87, 11.88, 25.97], [5.46, 6.07, 26.72], [0.69, 13.31, 26.87], [6.13, 9.99, 27.27], [2.24, 11.89, 27.51], [3.16, 8.14, 27.7], [6.27, 0.22, 27.73], [4.21, 4.71, 27.92], [0.41, 6.5, 28.21], [5.75, 3.27, 28.51], [1.06, 10.52, 28.76], [0.69, 4.56, 29.37], [5.02, 12.75, 29.12], [2.55, 15.2, 28.9], [2.92, 0.94, 28.64], [3.93, 5.78, 29.83], [5.98, 6.31, 30.22], [0.89, 14.93, 30.49], [0.52, 0.63, 30.91], [2.52, 1.52, 30.68], [5.04, 3.26, 31.89], [3.05, 14.68, 31.05], [3.76, 0.17, 31.82], [1.63, 5.99, 54.69], [3.32, 4.69, 54.32], [3.31, 7.31, 54.32], [0.22, 3.27, 54.32], [4.94, 6.01, 53.64], [2.78, 3.27, 52.74], [4.52, 7.34, 51.87], [4.54, 4.67, 51.87], [1.25, 6.01, 51.93], [6.18, 3.28, 51.13], [3.89, 6.0, 50.12], [5.6, 4.63, 49.34], [5.59, 7.38, 49.33], [2.34, 3.28, 49.34], [0.76, 6.0, 48.54], [5.0, 3.27, 47.58], [0.15, 7.36, 46.79], [0.17, 4.65, 46.79], [3.43, 6.01, 46.79], [1.87, 3.27, 46.0], [6.09, 6.0, 45.03], [1.26, 4.63, 44.25], [1.25, 7.38, 44.24], [4.54, 3.28, 44.25], [2.96, 6.0, 43.45], [0.66, 3.27, 42.49], [2.35, 7.36, 41.7], [2.37, 4.65, 41.7], [5.63, 6.01, 41.7], [4.07, 3.27, 40.91], [1.75, 6.0, 39.94], [3.46, 4.63, 39.16], [3.45, 7.38, 39.15], [0.2, 3.28, 39.16], [5.11, 5.99, 38.37], [2.89, 3.2, 37.37], [4.48, 7.34, 36.63], [4.56, 4.66, 36.58], [1.24, 5.99, 36.45], [6.26, 3.28, 35.72], [4.03, 6.01, 34.87], [5.68, 4.68, 34.02], [5.65, 7.34, 34.15], [2.26, 8.72, 34.09], [0.81, 6.15, 33.66], [1.65, 0.53, 54.69], [3.27, 15.62, 54.32], [3.33, 1.85, 54.32], [0.16, 14.2, 54.32], [4.97, 0.55, 53.64], [2.72, 14.19, 52.74], [4.55, 1.88, 51.87], [4.48, 15.6, 51.87], [1.27, 0.54, 51.93], [6.13, 14.2, 51.13], [3.92, 0.54, 50.12], [5.55, 15.56, 49.34], [5.62, 1.91, 49.33], [2.29, 14.2, 49.34], [0.79, 0.54, 48.54], [4.95, 14.2, 47.58], [0.18, 1.9, 46.79], [0.12, 15.57, 46.79], [3.46, 0.54, 46.79], [1.82, 14.19, 46.0], [6.11, 0.54, 45.03], [1.21, 15.56, 44.25], [1.28, 1.91, 44.24], [4.49, 14.2, 44.25], [2.98, 0.54, 43.45], [0.61, 14.2, 42.49], [2.37, 1.9, 41.7], [2.31, 15.57, 41.7], [5.65, 0.54, 41.7], [4.01, 14.19, 40.91], [1.77, 0.54, 39.94], [3.41, 15.56, 39.16], [3.48, 1.91, 39.15], [0.15, 14.2, 39.16], [5.18, 0.54, 38.37], [2.81, 14.25, 37.37], [4.59, 1.91, 36.62], [4.48, 15.57, 36.66], [1.31, 0.58, 36.73], [6.21, 14.21, 35.78], [4.09, 0.5, 34.82], [5.68, 15.61, 34.2], [5.72, 1.87, 34.06], [2.35, 3.28, 33.99], [0.92, 0.49, 33.69], [1.6, 11.45, 54.69], [3.3, 10.15, 54.32], [3.28, 12.77, 54.32], [0.19, 8.73, 54.32], [4.92, 11.47, 53.64], [2.75, 8.73, 52.74], [4.49, 12.8, 51.87], [4.51, 10.13, 51.87], [1.22, 11.47, 51.93], [6.16, 8.74, 51.13], [3.87, 11.46, 50.12], [5.57, 10.09, 49.34], [5.57, 12.84, 49.33], [2.32, 8.74, 49.34], [0.73, 11.46, 48.54], [4.98, 8.73, 47.58], [0.12, 12.83, 46.79], [0.14, 10.11, 46.79], [3.4, 11.47, 46.79], [1.84, 8.73, 46.0], [6.06, 11.46, 45.03], [1.24, 10.09, 44.25], [1.23, 12.84, 44.24], [4.51, 8.74, 44.25], [2.93, 11.46, 43.45], [0.64, 8.73, 42.49], [2.32, 12.83, 41.7], [2.34, 10.11, 41.7], [5.6, 11.47, 41.7], [4.04, 8.73, 40.91], [1.72, 11.46, 39.94], [3.43, 10.09, 39.16], [3.43, 12.84, 39.15], [0.18, 8.74, 39.16], [5.08, 11.49, 38.38], [2.84, 8.73, 37.37], [4.47, 12.79, 36.62], [4.48, 10.12, 36.62], [1.23, 11.43, 36.53], [6.22, 8.75, 35.75], [4.05, 11.48, 34.88], [5.68, 10.16, 34.16], [5.67, 12.79, 34.16], [2.27, 14.17, 34.23], [0.81, 11.48, 33.78]], "largest_force_eV_per_A": 0.038}, "notes_on_the_results": {"warnings": ["Ba₃P₁₄'s bare levels, and so the dipole, are those of its partly filled plane, and may be far from a real surface's. So may the line-up, where the crystals hardly bond.", "The joined cell has rearranged, moving an atom of P in Ba₃P₁₄ by 1.9 Å, and another search could end elsewhere.", "The comparison with measurements had no search of the whole zone, and took every spin–orbit shift from r²SCAN, so it doesn't test how the edges of Ba₃P₁₄ and Bi₂O₂Se are found here."]}, "run_times": ["structure search with the learned potential PET-MAD and D3 (237 atoms): 643 s on 16 vCPUs (AMD EPYC).", "r²SCAN+rVV10 potentials and edges of a bulk crystal in our DFT code, 2 runs (5 to 34 atoms): 5 to 13 s each on 16 vCPUs (AMD EPYC).", "HSE06 band edges of a bulk crystal in our DFT code (34 atoms): 10 s on 60 vCPUs (AMD EPYC).", "HSE06 band edges of a bulk crystal in our DFT code (5 atoms): 6 s on 16 vCPUs (AMD EPYC).", "r²SCAN+rVV10 relaxation of a slab in our DFT code (237 atoms): 887 s on 60 vCPUs (Intel Xeon).", "r²SCAN+rVV10 single point of a slab in our DFT code (237 atoms): 290 s on 60 vCPUs (Intel Xeon).", "r²SCAN+rVV10 relaxation of a slab in our DFT code, 2 runs (102 to 135 atoms): 275 to 322 s each on 16 vCPUs (Intel Xeon).", "r²SCAN+rVV10 single point of a slab in our DFT code, 2 runs (102 to 135 atoms): 63 to 229 s each on 16 vCPUs (AMD EPYC).", "HSE06 band edges of Ba₃P₁₄, at listed points and over the zone, in our DFT code (34 atoms): 33 s on 16 vCPUs (Intel Xeon).", "HSE06 band edges of Bi₂O₂Se, at listed points and over the zone, in our DFT code (5 atoms): 14 s on 16 vCPUs (AMD EPYC).", "HSE06 band edges of Bi₂O₂Se over the zone, without and with spin–orbit coupling, each started from r²SCAN, in our DFT code (5 atoms): 34 s on 16 vCPUs (Intel Xeon)."]}